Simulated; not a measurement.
{"subject": "Segregation of Ni to the Σ17 (530)[001] symmetric tilt boundary of Mo (bcc)", "series": ["Guests at the Σ17 (530)[001] symmetric tilt boundary of Mo (bcc), in which the guest changes", "Ni at the grain boundaries of Mo (bcc), in which the boundary changes", "Ni at the Σ17 (530)[001] symmetric tilt boundary of bcc metals, in which the host changes"], "method": "Plane-wave PAW r²SCAN, at a cutoff of 480 eV, with no spin–orbit coupling, zero-point energy or entropy. The periodic cell has 144 sites and one guest for every 0.87 nm² of the boundary, 9.5 Å from its images. Its size is fixed, and its second boundary, whose atoms are held, is 13.2 Å away. The learned potential PET-MAD proposed forms at the boundary from 22 starts. r²SCAN relaxed 7 of those forms, mostly the likeliest to be lowest. The perfect crystal, in a cell of 128 sites, was searched likewise. The starts had the guest both on sites and in holes, and an atom that it replaces goes to the perfect crystal. A guest beside a vacancy wasn't tried, and a large one may lie lower there. Relaxations ran to 0.015 eV/Å, looser than the program's default, on 4 k-points with a Gaussian smearing of 0.25 eV. Each energy is a single point on 25 k-points, at a smearing of 0.15 eV, with a search for lower electronic states, extrapolated to no smearing. In those the program solves a few k-points and interpolates to the rest, which isn't its default, and the search's trials take a coarser mesh. The other cells' meshes are about as dense. The other methods are such single points on r²SCAN's lowest structures, scaled to their own volume of Mo: PBEsol (360 eV, lengths × 0.9932) and RPBE (360 eV, lengths × 1.008). Neighbours are an element's atoms up to 1.25 times as far as its nearest. A segregation energy is a form's energy less that of the guest's lowest form in the perfect crystal, so a negative one means that the boundary binds it. Whether the guest would dissolve or precipitate isn't tested.", "known_errors": "In our tests on 14 cases in metals, twice the area moved the lowest segregation energy by 0.04 eV on average (6% of the mean size, and at most 0.20 eV), and the change in the work of separation by 0.05 eV on average (5% of the mean size, and at most 0.39 eV). Harder searches on other potentials found a form over 0.05 eV lower, in the bulk or at the boundary, in none of 40 random cases, and on the faces in 1 of 40.", "lab_check": "This sort missed its lab check, of segregation energies in metals. Differences between guests' enthalpies in one metal were off by 0.43 eV, or 139% of their measured size. The median of three of our higher-energy boundaries stood for a polycrystal. Ours is the lowest site's energy at 0 K, while a measurement is made hot, and averages over many sites.", "clean_boundary": {"method": "r²SCAN", "crystal": "bcc", "sigma": 17, "disorientation_deg": 28.07, "energy_J_m2": 2.053, "excess_volume_A": 0.22, "work_of_separation_J_m2": 4.55, "roomiest_hole_radius_A": 2.0, "roomiest_hole_radius_in_the_bulk_A": 1.76, "repeat_in_coincidence_cells": 1, "found_by": "A search of 2,924 trials on interatomic potentials, ranked by the learned PET-MAD, varied the grains' slide, the boundary's number of atoms and its repeat, at the crystal's composition. r²SCAN relaxed the lowest candidates, and this is the lowest of those that ended soundly, or the simplest that ties with it."}, "in_the_perfect_crystal": [{"form": "in place of Mo", "r²SCAN": {"site_without_the_guest": {"neighbours": "14 Mo at a mean 2.91 Å", "Voronoi_volume_A3": 15.6}, "guest_to_neighbours_A": {"Mo": [2.73, 2.73, 2.73, 2.73, 2.73, 2.74, 2.74, 2.74, 3.09, 3.09, 3.1, 3.1, 3.1, 3.1]}, "guest_Voronoi_volume_A3": 15.5, "largest_move_of_the_host_A": 0.06, "guest_Bader_charge_e": -0.45}}], "at_the_boundary": [{"form": "in place of Mo, 0.5 Å from the plane", "such_places_per_nm2": 6.91, "r²SCAN": {"site_without_the_guest": {"neighbours": "8 Mo at a mean 2.73 Å", "Voronoi_volume_A3": 15.9}, "guest_to_neighbours_A": {"Mo": [2.43, 2.43, 2.58, 2.65, 2.79, 2.86, 2.92, 2.93, 2.98, 3.01]}, "guest_Voronoi_volume_A3": 15.2, "largest_move_of_the_host_A": 0.21, "guest_Bader_charge_e": -0.64, "segregation_energy_eV": -1.28}}, {"form": "interstitial, 0.5 Å from the plane", "such_places_per_nm2": 6.91, "r²SCAN": {"nearest_site_of_the_clean_cell_A": 1.54, "guest_to_neighbours_A": {"Mo": [2.26, 2.27, 2.55, 2.58, 2.59, 2.61, 2.63, 2.67]}, "guest_Voronoi_volume_A3": 12.8, "largest_move_of_the_host_A": 0.73, "guest_Bader_charge_e": -0.86, "segregation_energy_eV": -0.98}}, {"form": "in place of Mo, 1.6 Å from the plane (the tightest site)", "such_places_per_nm2": 6.91, "r²SCAN": {"site_without_the_guest": {"neighbours": "8 Mo at a mean 2.71 Å", "Voronoi_volume_A3": 15.4}, "guest_to_neighbours_A": {"Mo": [2.4, 2.48, 2.49, 2.7, 2.71, 2.73, 2.81, 2.87, 2.96]}, "guest_Voronoi_volume_A3": 14.8, "largest_move_of_the_host_A": 0.25, "guest_Bader_charge_e": -0.63, "segregation_energy_eV": -0.92}}, {"form": "interstitial, 1.5 Å from the plane", "such_places_per_nm2": 6.91, "r²SCAN": {"nearest_site_of_the_clean_cell_A": 1.24, "guest_to_neighbours_A": {"Mo": [2.26, 2.31, 2.45, 2.6, 2.6, 2.6, 2.69, 2.72, 2.74]}, "guest_Voronoi_volume_A3": 13.0, "largest_move_of_the_host_A": 1.07, "guest_Bader_charge_e": -0.8, "segregation_energy_eV": -0.58}}, {"form": "in place of Mo, 1.9 Å from the plane", "such_places_per_nm2": 6.91, "r²SCAN": {"site_without_the_guest": {"neighbours": "14 Mo at a mean 2.96 Å", "Voronoi_volume_A3": 16.7}, "guest_to_neighbours_A": {"Mo": [2.64, 2.64, 2.78, 2.8, 2.81, 2.81, 2.81, 2.86, 2.99, 3.18, 3.2, 3.22, 3.28]}, "guest_Voronoi_volume_A3": 16.6, "largest_move_of_the_host_A": 0.15, "guest_Bader_charge_e": -0.44, "segregation_energy_eV": -0.4}}, {"form": "in place of Mo, 0.7 Å from the plane (the roomiest site)", "such_places_per_nm2": 6.91, "r²SCAN": {"site_without_the_guest": {"neighbours": "13 Mo at a mean 2.99 Å", "Voronoi_volume_A3": 17.6}, "guest_off_that_site_A": 0.48, "guest_to_neighbours_A": {"Mo": [2.64, 2.64, 2.65, 2.72, 2.74, 2.81, 2.83, 2.84, 2.97, 3.12, 3.13]}, "guest_Voronoi_volume_A3": 16.6, "largest_move_of_the_host_A": 0.16, "guest_Bader_charge_e": -0.48, "segregation_energy_eV": -0.35}}], "lowest_form": {"segregation_energy_eV": {"r²SCAN": -1.28, "PBEsol": -1.16, "RPBE": -1.11}, "agreement": "The methods agree on the sign. In r²SCAN, PBEsol and RPBE the boundary binds the guest. They span 0.17 eV, or 13% of the largest."}, "cohesion": {"method": "The cell is parted at the weakest cut that was found for the clean boundary (others may be as weak) by 13 Å of vacuum, with a dipole correction, and relaxed. The change in the work of separation is the guest's energy on the faces less that in its lowest form at the boundary (Rice and Wang's measure), so a positive one strengthens it and a negative one embrittles it. This is ideal brittle parting, with no plasticity, and it matters only as far as the guest gathers there. r²SCAN relaxed 3 of the potential's forms on the faces.", "lab_check": "This sort passed its lab check, of the sign of a guest's effect on cohesion in metals. Most of those measurements are loose, and the size of the change is unchecked.", "with_the_guest_in_its_lowest_form_on_or_just_under_either_face": {"form": "in place of Mo, 0.2 Å beneath the outermost plane of a face", "r²SCAN": {"site_without_the_guest": {"neighbours": "7 Mo at a mean 2.79 Å"}, "guest_to_neighbours_A": {"Mo": [2.49, 2.49, 2.56, 2.57, 2.7, 3.09, 3.09]}, "largest_move_of_the_host_A": 0.08, "guest_Bader_charge_e": -0.53, "change_in_work_function_eV": 0.03, "segregation_energy_eV": -1.52}, "change_in_work_of_separation_eV_per_guest": {"r²SCAN": -0.24, "PBEsol": -0.32, "RPBE": -0.34}, "at_this_coverage": {"r²SCAN": {"J_m2": -0.04, "percent_of_the_clean_work": -1.0}}, "agreement": "The methods agree on the sign. In r²SCAN, PBEsol and RPBE it lowers the work of separation of the boundary. They span 0.10 eV, or 29% of the largest."}, "with_the_guest_left_where_that_cut_finds_it": "the same form"}, "structure": {"about": "The lowest form at the boundary, relaxed in r²SCAN, in Å, from the guest outwards. The boundary is normal to z.", "cell": [[9.452, 0.0, 0.0], [4.726, 9.186, 0.0], [0.0, 0.0, 26.369]], "atoms": "Ni 0.00 0.00 0.00; Mo 1.21 0.61 -2.02; Mo -1.35 0.44 1.98; Mo 1.53 -2.08 0.04; Mo -1.69 -2.03 -0.13; Mo 1.79 0.42 2.09; Mo -1.92 0.58 -2.04; Mo 0.55 2.59 1.23; Mo -0.36 -1.56 -2.45; Mo 0.24 -1.71 2.42; Mo 3.00 0.14 -0.01; Mo -0.58 2.70 -1.32; Mo -3.29 0.17 -0.01; Mo -2.61 2.64 1.27; Mo 2.58 2.75 -1.39; Mo 2.77 -1.57 -2.51; Mo -2.89 -1.71 2.45; Mo 0.30 0.97 4.11; Mo -0.43 1.15 -4.14; Mo -0.63 -4.27 -1.08; Mo 0.56 -4.38 1.05; Mo 3.40 -1.74 2.48; Mo -3.53 -1.58 -2.51; Mo 3.70 2.63 1.25; Mo 4.37 0.60 -2.06; Mo -1.19 3.12 3.57; Mo 1.14 -1.01 -4.69; Mo 1.10 -3.69 -3.11; Mo -1.26 -1.20 4.65; Mo 1.10 3.29 -3.63; Mo -2.82 0.98 4.12; Mo -1.18 -3.88 3.09; Mo 2.72 1.16 -4.16; Mo 1.95 3.10 3.56; Mo 1.89 -1.21 4.68; Mo -2.59 -4.39 1.05; Mo -2.01 -1.01 -4.70; Mo -4.81 -2.05 -0.05; Mo -2.05 -3.69 -3.12; Mo -2.04 3.27 -3.62; Mo 1.97 -3.87 3.10; Mo 4.92 0.42 2.09; Mo 3.47 0.98 4.15; Mo -3.58 1.15 -4.16; Mo -3.77 -4.29 -1.09; Mo -0.44 -3.16 -5.24; Mo 0.34 -3.35 5.21; Mo 4.26 3.29 -3.63; Mo 5.73 2.76 -1.38; Mo -4.40 -1.21 4.68; Mo -4.33 -3.87 3.09; Mo -1.24 1.50 6.29; Mo 1.14 1.71 -6.33; Mo 2.70 -3.16 -5.25; Mo 1.91 1.50 6.30; Mo -2.81 -3.36 5.21; Mo 0.35 3.66 5.74; Mo -2.01 1.70 -6.33; Mo 0.33 -0.66 6.82; Mo -0.44 -0.46 -6.86; Mo -0.45 3.86 -5.77; Mo 5.11 3.11 3.57; Mo -5.16 -1.01 -4.70; Mo -5.20 -3.70 -3.11; Mo -3.60 -3.16 -5.26; Mo -5.75 -4.38 1.05; Mo -2.80 3.66 5.75; Mo 2.71 -0.46 -6.86; Mo -2.81 -0.66 6.82; Mo 2.70 3.86 -5.78; Mo 3.50 3.66 5.75; Mo 3.49 -0.66 6.83; Mo -3.59 -0.45 -6.86; Mo 4.28 1.70 -6.33; Mo 1.12 -2.61 -7.41; Mo -1.23 -2.82 7.38; Mo -2.03 -2.61 -7.41; Mo 1.92 -2.83 7.38; Mo -6.90 -4.30 -1.09; Mo 5.07 1.50 6.30; Mo -5.96 -3.36 5.22; Mo 0.34 2.03 8.46; Mo -0.42 2.28 -8.48; Mo -1.23 4.19 7.91; Mo -4.38 -2.83 7.38; Mo -1.24 -0.13 9.00; Mo 5.85 3.86 -5.78; Mo 1.16 0.08 -9.01; Mo -2.82 2.03 8.46; Mo 1.92 4.19 7.91; Mo 1.13 4.42 -7.95; Mo 2.73 2.28 -8.48; Mo 1.91 -0.13 9.00; Mo -1.99 0.08 -9.01; Mo -2.02 4.42 -7.95; Mo 3.49 2.03 8.47; Mo -5.18 -2.61 -7.41; Mo 0.37 -2.28 9.53; Mo -0.50 -2.04 -9.61; Mo 4.31 0.08 -9.01; Mo -4.39 -0.13 9.00; Mo 4.28 4.42 -7.95; Mo 2.65 -2.04 -9.61; Mo -2.78 -2.28 9.53; Mo 5.07 4.19 7.91; Mo 3.52 -2.28 9.53; Mo -3.65 -2.04 -9.61; Mo 5.88 2.28 -8.48; Mo 1.06 -4.23 -10.07; Mo -1.30 2.58 10.66; Mo -1.20 -4.48 10.05; Mo -0.30 0.68 -11.06; Mo -2.09 -4.23 -10.07; Mo 1.86 2.58 10.66; Mo 0.27 0.39 11.12; Mo 1.23 2.82 -10.72; Mo 1.95 -4.48 10.05; Mo -1.92 2.82 -10.72; Mo 2.85 0.68 -11.06; Mo -2.88 0.38 11.12; Mo -3.45 0.68 -11.06; Mo 3.42 0.38 11.12; Mo -4.36 -4.48 10.05; Mo 4.39 2.82 -10.72; Mo -1.13 -1.78 11.76; Mo 5.01 2.58 10.66; Mo 2.02 -1.78 11.76; Mo -5.24 -4.23 -10.07; Mo 0.82 -1.56 -12.01; Mo -2.33 -1.56 -12.01; Mo -4.28 -1.78 11.76; Mo -0.71 -3.76 -12.14; Mo 0.49 -3.92 12.10; Mo 2.44 -3.76 -12.14; Mo -2.66 -3.92 12.10; Mo -3.86 -3.76 -12.14; Mo -1.49 0.83 13.18; Mo -5.48 -1.56 -12.01; Mo 1.66 0.83 13.18; Mo 0.03 3.03 13.06; Mo -3.12 3.03 13.06; Mo 3.18 3.03 13.06; Mo -5.81 -3.92 12.10; Mo 4.81 0.83 13.18"}, "run_times": ["relaxations with the learned potential PET-MAD, which propose the guest's sites, 3 runs (128 to 144 atoms): 123 to 167 s each on 16 vCPUs (AMD EPYC, Intel Xeon).", "r²SCAN relaxation, 5 runs (128 to 144 atoms): 139 to 2,722 s each on 8 vCPUs (AMD EPYC, Intel Xeon).", "r²SCAN relaxation, in which at least one calculation stopped for want of memory, 2 runs: 397 to 424 s each on 8 vCPUs (AMD EPYC).", "r²SCAN relaxation (128 atoms): 18 s on one H200.", "r²SCAN relaxation, 4 runs (129 to 144 atoms): 16 to 48 s each on one H100.", "r²SCAN single point, with a search for lower electronic states, in the DFT code, 3 runs (128 to 144 atoms): 39 to 87 s each on one H100.", "r²SCAN single point, with a search for lower electronic states, in the DFT code (128 atoms): 38 s on one H200.", "PBEsol stresses of the perfect crystal, for its lattice, in the DFT code (1 atoms): 5 s on 16 vCPUs (AMD EPYC).", "PBEsol single point, with a search for lower electronic states, in the DFT code (128 atoms): 30 s on one H200.", "PBEsol single point, with a search for lower electronic states, in the DFT code, 4 runs (128 to 144 atoms): 22 to 38 s each on one H100.", "RPBE stresses of the perfect crystal, for its lattice, in the DFT code (1 atoms): 4 s on 16 vCPUs (AMD EPYC).", "RPBE single point, with a search for lower electronic states, in the DFT code, 2 runs (128 atoms): 15 to 21 s each on one H200.", "r²SCAN relaxation, in which at least one calculation stopped for want of memory, 5 runs: 730 to 1,142 s each on 16 vCPUs (AMD EPYC, Intel Xeon).", "r²SCAN relaxation, 4 runs (144 to 145 atoms): 334 to 663 s each on 32 vCPUs (AMD EPYC).", "r²SCAN relaxation, 5 runs (144 to 145 atoms): 649 to 2,091 s each on 16 vCPUs (AMD EPYC, Intel Xeon).", "r²SCAN single point, with a search for lower electronic states, in the DFT code (144 atoms): 2,543 s on 16 vCPUs (Intel Xeon).", "r²SCAN single point, with a search for lower electronic states, in the DFT code, 6 runs (144 to 145 atoms): 377 to 1,651 s each on 32 vCPUs (AMD EPYC, Intel Xeon).", "PBEsol single point, with a search for lower electronic states, in the DFT code (144 atoms): 455 s on 16 vCPUs (AMD EPYC).", "RPBE single point, with a search for lower electronic states, in the DFT code (144 atoms): 515 s on 16 vCPUs (AMD EPYC).", "RPBE single point, with a search for lower electronic states, in the DFT code, 3 runs (144 atoms): 30 to 45 s each on one H100."]}